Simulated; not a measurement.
{"property": "how strain changes a point defect's energies", "host": "wurtzite BeO", "formula": "BeO", "defect": "a vacancy of O paired with a vacancy of O", "symbol": "v_O–v_O", "method": "Plane-wave PAW DFT, in a supercell of 300 sites with one k-point at Γ, Gaussian smearing of 0.01 eV and no symmetry, at 0 K and without vibrations, dispersion or spin–orbit coupling. Each charge starts from its own lowest site, structure and spin, which a search of many sites, rebonded shapes and random moves had found in r²SCAN and HSE06, without strain and with an older build. HSE06 relaxed the atoms to 0.005 eV/Å without strain, and to 0.01 at each strain of the series. DD-r²SCAN and r²SCAN each moved the atoms again, without strain. Each method has its own lattice and elastic constants, and its cutoff's middle is 510 eV in HSE06, 570 eV in DD-r²SCAN and 570 eV in r²SCAN. DD-r²SCAN is a dielectric-dependent global hybrid on r²SCAN, whose 33.8% of exact exchange is the inverse of r²SCAN's optical permittivity. G₀W₀ gives only the slope of the host's gap, on r²SCAN's orbitals and lattice and among 6×6×4 k-points. Each relaxed cell was searched for lower electronic states, with an open shell's net spin held. A strained one starts from the unstrained structure and magnetic order, so another form may come lower under strain. Dipoles come from the stress less the perfect supercell's, averaged over the defect's own symmetry. Charged formation energies have Kumagai and Oba's correction, with r²SCAN's static permittivity and its slope in the strain. Their dipoles take the band edge's own slope, in place of the program's estimated offset.", "known_error": "Against measurements, and as a share of their mean size, HSE06 missed the volumes of 12 dopants in Si, Ge, GaAs and diamond by 20% on average, the pressure shifts of 16 levels in Si, Ge, GaAs and InP by 19%, and the traceless dipoles of 6 defects in Si and diamond by 26%, with every clear sign right. Most of those levels' shifts are largely the band's own. No other host was checked, and so no oxide or nitride.", "definitions": "Strain and stress are positive in tension. The conventional cell's a lies along x and its b in the plane of x and y, and tensors are listed as xx, yy, zz, yz, xz and xy. The elastic dipole is minus the formation energy's slope in the strain, with the atoms' chemical potentials fixed. The relaxation volume is that energy's slope in the pressure, where 1 Å³ is 6.24 meV/GPa. It's the crystal's change of volume at a fixed number of sites. An atom's listed neighbours are only its nearest, and may leave out bonds that are over about a tenth longer. So these volumes and the series leave out the new site that a vacancy's atom may take elsewhere, which its formation volume and enthalpy would include. A charged defect's values depend on where its electrons go, and have the Fermi level tied to the valence band's top unless they name the conduction band. Where a strain splits either edge, dipoles and slopes take its mean, while the series takes the highest valence state and the lowest conduction one. Under biaxial strain the crystal is a film on the named plane with a free face, and under uniaxial stress a bar along the named direction with free sides, both by linear elasticity. Slopes are for the printed orientation under each equivalent plane or direction. The series takes at each sign the one that lowers the energy most, as if the defect could turn. Each charge is oriented and turned by itself, so the difference of two charges' printed slopes needn't be a level's. The values hold only for the printed form and its copies under the host's symmetry. Any form on an unlike site or along an unlike bond (basal instead of along c, or the reverse) wasn't strained, though it can lie close in energy and have slopes of the other sign.", "notes": ["By the search it can also take the charge -4, -2, -1 and +4, at which it wasn't strained."], "host_crystal": {"space_group": "P6_3mc", "a_b_c_Å": {"HSE06": [2.684, 2.684, 4.357], "DD-r²SCAN": [2.669, 2.669, 4.333], "r²SCAN": [2.691, 2.691, 4.371]}, "volume_per_atom_Å3": {"HSE06": 6.8, "DD-r²SCAN": 6.68, "r²SCAN": 6.85}, "bulk_modulus_GPa": {"HSE06": 228, "DD-r²SCAN": 240, "r²SCAN": 225}, "elastic_constants_in_HSE06_GPa": {"C11": 464, "C12": 128, "C13": 91, "C33": 503, "C44": 150, "C66": 168}, "band_gap_eV": {"HSE06": 9.65, "DD-r²SCAN": 12.01, "r²SCAN": 8.56}, "gap_under_pressure_meV_per_GPa": {"HSE06": 50.0, "DD-r²SCAN": 50.8, "r²SCAN": 49.3, "G₀W₀": 54.0}, "dipole_to_add_per_unit_charge_for_the_conduction_band_in_HSE06_eV": [12.8, 12.8, 8.6, 0.0, 0.0, 0.0]}, "states": [{"charge": 2, "net_spin_μB": 0, "structure_in_HSE06": {"point_group_within_0.1_Å": "m", "in_words": "A site of O, which in the perfect crystal has 4 neighbours at a mean 1.64 Å, is empty, with 3 Be at 2.03 to 2.06 Å and 1 Be at 2.25 Å from its middle. A site of O, which in the perfect crystal has 4 neighbours at a mean 1.64 Å, is empty, with 1 Be at 1.45 Å and 3 Be at 1.61 to 1.72 Å from its middle. The host's other largest moves are Be by 0.61 Å, Be by 0.42 Å, Be by 0.42 Å and Be by 0.39 Å.", "nearest_atoms_Å": ["Be -0.58 -0.33 -1.16", "Be 1.99 -0.39 -0.58", "Be 0.66 1.92 -0.58", "Be 0.73 0.42 -2.80", "Be 1.00 0.57 1.74", "Be -0.67 -2.33 1.76", "Be -2.36 0.59 1.76"]}, "elastic_dipole_eV": {"HSE06": [1.1, 1.7, 11.4, -0.3, -0.5, -0.5], "DD-r²SCAN": [1.4, 2.0, 11.7, -0.3, -0.4, -0.5], "r²SCAN": [1.0, 1.6, 11.9, -0.2, -0.4, -0.5]}, "relaxation_volume_Å3": {"HSE06": 3.3, "DD-r²SCAN": 3.3, "r²SCAN": 3.4}, "relaxation_volume_with_the_Fermi_level_at_the_conduction_band_Å3": {"HSE06": 19.3, "DD-r²SCAN": 19.6, "r²SCAN": 19.3}, "slopes_of_the_formation_energy": {"meV_per_%_of_biaxial_strain": {"(0 0 1)": {"HSE06": 13, "DD-r²SCAN": 7, "r²SCAN": 15}}, "meV_per_%_of_strain_under_uniaxial_stress": {"[1 0 0], [1 1 0]": {"HSE06": 8, "DD-r²SCAN": 6, "r²SCAN": 9}, "[0 1 0]": {"HSE06": -2, "DD-r²SCAN": -4, "r²SCAN": -1}}}}, {"charge": 1, "net_spin_μB": 1, "structure_in_HSE06": {"point_group_within_0.04_Å": "m", "in_words": "A site of O, which in the perfect crystal has 4 neighbours at a mean 1.64 Å, is empty, with 4 Be at 1.76 to 1.90 Å from its middle. A site of O, which in the perfect crystal has 4 neighbours at a mean 1.64 Å, is empty, with 4 Be at 1.48 to 1.70 Å from its middle. The largest moments, in μB, are 0.15 on Be, 0.14 on Be, 0.14 on Be and 0.12 on Be.", "nearest_atoms_Å": ["Be -0.59 -0.34 -0.81", "Be 0.66 1.92 -0.56", "Be 1.99 -0.39 -0.56", "Be 0.68 0.39 -2.79", "Be 0.78 0.45 1.63", "Be -0.67 -2.10 1.68", "Be -2.15 0.47 1.68"]}, "elastic_dipole_eV": {"HSE06": [-2.8, -2.3, 3.6, 0.1, 0.1, -0.4], "DD-r²SCAN": [-2.6, -2.1, 3.8, 0.1, 0.2, -0.4], "r²SCAN": [-2.8, -2.3, 3.8, 0.1, 0.2, -0.4]}, "relaxation_volume_Å3": {"HSE06": -0.4, "DD-r²SCAN": -0.2, "r²SCAN": -0.3}, "relaxation_volume_with_the_Fermi_level_at_the_conduction_band_Å3": {"HSE06": 7.6, "DD-r²SCAN": 8.0, "r²SCAN": 7.6}, "slopes_of_the_formation_energy": {"meV_per_%_of_biaxial_strain": {"(0 0 1)": {"HSE06": 64, "DD-r²SCAN": 60, "r²SCAN": 64}}, "meV_per_%_of_strain_under_uniaxial_stress": {"[1 0 0], [1 1 0]": {"HSE06": 27, "DD-r²SCAN": 26, "r²SCAN": 27}, "[0 1 0]": {"HSE06": 18, "DD-r²SCAN": 16, "r²SCAN": 18}}}}, {"charge": 0, "net_spin_μB": 0, "structure_in_HSE06": {"point_group_within_0.1_Å": "m", "in_words": "A site of O, which in the perfect crystal has 4 neighbours at a mean 1.64 Å, is empty, with 4 Be at 1.57 to 1.62 Å from its middle. A site of O, which in the perfect crystal has 4 neighbours at a mean 1.64 Å, is empty, with 4 Be at 1.59 to 1.62 Å from its middle.", "nearest_atoms_Å": ["Be 0.63 0.36 1.55", "Be 0.66 1.89 -0.56", "Be 1.97 -0.37 -0.56", "Be -0.67 -1.91 1.61", "Be -1.99 0.38 1.61", "Be -0.63 -0.36 -0.53", "Be 0.67 0.39 -2.71"]}, "elastic_dipole_eV": {"HSE06": [-5.1, -5.1, -5.7, 0.0, 0.0, 0.0], "DD-r²SCAN": [-4.8, -4.8, -5.6, 0.0, 0.0, 0.0], "r²SCAN": [-4.8, -4.8, -5.6, 0.0, 0.0, 0.0]}, "relaxation_volume_Å3": {"HSE06": -3.7, "DD-r²SCAN": -3.4, "r²SCAN": -3.6}, "slopes_of_the_formation_energy": {"meV_per_%_of_biaxial_strain": {"(0 0 1)": {"HSE06": 81, "DD-r²SCAN": 76, "r²SCAN": 77}}, "meV_per_%_of_strain_under_uniaxial_stress": {"[1 0 0], [1 1 0], [0 1 0]": {"HSE06": 30, "DD-r²SCAN": 28, "r²SCAN": 29}}}}], "levels": [{"transition": "(+2/+1)", "above_the_valence_band_eV": {"HSE06": 3.95, "DD-r²SCAN": 5.06, "r²SCAN": 3.09}, "growth_of_its_distance_from_the_valence_band_meV_per_GPa": {"HSE06": -23, "DD-r²SCAN": -22, "r²SCAN": -23}, "growth_of_its_distance_from_the_conduction_band_meV_per_GPa": {"HSE06": 73, "DD-r²SCAN": 73, "r²SCAN": 73}}, {"transition": "(+1/0)", "above_the_valence_band_eV": {"HSE06": 4.11, "DD-r²SCAN": 5.4, "r²SCAN": 3.41}, "growth_of_its_distance_from_the_valence_band_meV_per_GPa": {"HSE06": -21, "DD-r²SCAN": -20, "r²SCAN": -21}, "growth_of_its_distance_from_the_conduction_band_meV_per_GPa": {"HSE06": 71, "DD-r²SCAN": 71, "r²SCAN": 70}}], "agreement_of_the_methods": "Each of the defect's volumes and slopes has 3 methods. Of the 15 that aren't close to zero, they agree on every sign, and their range is a median 6% of the largest size. They agree on the order of the charges' volumes.", "series_in_HSE06": {"hydrostatic_pressure": {"volume_change_%": [-1.5, 0.0, 1.5], "pressure_GPa": [3.52, 0.0, -3.31], "band_gap_eV": [9.822, 9.65, 9.482], "charge_+2": {"change_in_formation_energy_meV": [65, 0, -77], "the_same_at_the_conduction_band_meV": [409, 0, -413], "mean_distance_from_an_empty_site_of_O_to_its_neighbours_Å": [1.832, 1.847, 1.864]}, "charge_+1": {"change_in_formation_energy_meV": [-14, 0, 1], "the_same_at_the_conduction_band_meV": [158, 0, -167], "mean_distance_from_an_empty_site_of_O_to_its_neighbours_Å": [1.697, 1.714, 1.73]}, "charge_0": {"change_in_formation_energy_meV": [-87, 0, 72], "mean_distance_from_an_empty_site_of_O_to_its_neighbours_Å": [1.587, 1.602, 1.618]}, "(+2/+1)_above_the_valence_band_eV": [3.871, 3.949, 4.027], "(+1/0)_above_the_valence_band_eV": [4.037, 4.11, 4.182]}, "biaxial_strain_on_(0 0 1)": {"strain_%": [-2.0, -1.0, 0.0, 1.0, 2.0], "stress_GPa": [-12.24, -5.85, 0.0, 5.35, 10.21], "volume_change_per_unit_strain": 1.64, "band_gap_eV": [9.956, 9.838, 9.65, 9.426, 9.205], "rise_of_the_valence_top_beyond_its_mean_slope_meV": [127, 33, 0, -5, -15], "charge_+2": {"change_in_formation_energy_meV": [154, 35, 0, -13, -72], "the_same_at_the_conduction_band_meV": [766, 411, 0, -461, -961], "mean_distance_from_an_empty_site_of_O_to_its_neighbours_Å": [1.808, 1.828, 1.847, 1.869, 1.89]}, "charge_+1": {"change_in_formation_energy_meV": [-71, -48, 0, 43, 50], "the_same_at_the_conduction_band_meV": [235, 140, 0, -181, -395], "mean_distance_from_an_empty_site_of_O_to_its_neighbours_Å": [1.677, 1.695, 1.714, 1.732, 1.751]}, "charge_0": {"change_in_formation_energy_meV": [-226, -97, 0, 66, 104], "mean_distance_from_an_empty_site_of_O_to_its_neighbours_Å": [1.569, 1.586, 1.602, 1.62, 1.637]}, "(+2/+1)_above_the_valence_band_eV": [3.725, 3.866, 3.949, 4.005, 4.07], "(+1/0)_above_the_valence_band_eV": [3.955, 4.061, 4.11, 4.134, 4.164]}, "uniaxial_stress_along_[1 0 0]_unless_another_is_named": {"strain_%": [-1.0, 0.0, 1.0], "stress_GPa": [-4.33, 0.0, 4.08], "volume_change_per_unit_strain": 0.62, "band_gap_eV": [9.714, 9.65, 9.565], "rise_of_the_valence_top_beyond_its_mean_slope_meV": [18, 0, -1], "charge_+2": {"direction": ["[1 0 0]", null, "[0 1 0]"], "change_in_formation_energy_meV": [20, 0, -11], "the_same_at_the_conduction_band_meV": [148, 0, -181], "mean_distance_from_an_empty_site_of_O_to_its_neighbours_Å": [1.841, 1.847, 1.856]}, "charge_+1": {"direction": ["[1 0 0]", null, "[0 1 0]"], "change_in_formation_energy_meV": [-15, 0, 12], "the_same_at_the_conduction_band_meV": [49, 0, -73], "mean_distance_from_an_empty_site_of_O_to_its_neighbours_Å": [1.707, 1.714, 1.72]}, "charge_0": {"direction": ["[0 1 0]", null, "[1 0 0]"], "change_in_formation_energy_meV": [-36, 0, 26], "mean_distance_from_an_empty_site_of_O_to_its_neighbours_Å": [1.596, 1.602, 1.609]}, "(+2/+1)_above_the_valence_band_eV": [3.914, 3.949, 3.972], "(+1/0)_above_the_valence_band_eV": [4.09, 4.11, 4.124]}}, "run_times": ["HSE06 relaxation and search for lower states of the perfect supercell, in the DFT code (300 atoms): 28 s on one H200.", "HSE06 relaxation and search for lower states, in the DFT code, 3 runs (298 atoms): 22 to 28 s each on one H100.", "HSE06 relaxations and searches for lower states under strain of the perfect supercell, in the DFT code, 4 runs (300 atoms): 35 to 61 s each on one H200.", "HSE06 relaxations and searches for lower states under strain, in the DFT code, 3 runs (298 atoms): 130 to 183 s each on one H100.", "DD-r²SCAN relaxation and search for lower states of the perfect supercell, in the DFT code (300 atoms): 45 s on one H200.", "DD-r²SCAN relaxation and search for lower states, in the DFT code, 3 runs (298 atoms): 36 to 47 s each on one H100.", "r²SCAN relaxation and search for lower states of the perfect supercell, in the DFT code (300 atoms): 181 s on 8 vCPUs (AMD EPYC).", "r²SCAN relaxation and search for lower states, in the DFT code, 3 runs (298 atoms): 105 to 339 s each on 8 vCPUs (AMD EPYC)."]}